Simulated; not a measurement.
{"series": "Wet etching by HF with HCl, with 3 further water molecules: Si–OSiH₃, with F or OSiH₃ on the centre", "what_changes": "the number of OSiH₃ groups on the centre", "about": "These values are gathered from the members' own records, and the series may have further members that aren't given here. A pair of members is compared in the methods that have both. The methods disagree on it if two put it in opposite orders, each by more than any stated margin, and it's otherwise too close to tell if one is within that margin. Signs are counted likewise. A percentage is null where the mean size is within the margin. Agreement between methods doesn't show that they're right.", "quantities": [{"quantity": "the free-energy barrier at 25 °C, in kJ/mol, as the largest rise from the separate reactants, their complex or an intermediate", "methods_and_checks": ["Each cluster is a free molecule, whose name gives the bond that breaks after a dash, or as atoms 1 and 2 of its SMILES, and one step's rate isn't a film's etch rate. The functionals' values are def2-TZVPD single points by PySCF 2.15.1, in SMD water unless another continuum is named, on B3LYP-D4's structures, which a learned potential proposed, and with B3LYP-D4's vibrations. Any CCSD(T) is Psi4 1.11's DLPNO, with MP2's correction to the basis limit and ωB97M-V's solvation. The separate reactants are the cluster alone, and the etchant with its waters, each at 1 mol/L but for water, which is pure. Every method's barrier is along the path whose top is the lowest found by ωB97M-V, though it may start from a minimum beside that path, and every method's highest free energy is on that same path, which needn't be the lowest by the other methods. These calculations missed their check against measurements. ωB97M-V's barriers are 13 kJ/mol (17%) off on average for molecules in water, and order 49 of 53 clearly different pairs rightly, but its differences are about as far off as the measured ones are large. Against films' etch rates it's 27 kJ/mol (30%) off for Si, Ge and their compounds, and 44 (54%) too low for metals' oxides. It orders only 24 of 35 clear pairs of films rightly, and wrongly makes nitride faster than silica in dilute HF, and Ge slower than Si in H₂O₂.", "The etchant's parts start together, and the cost of bringing them together from a dilute bath is left out."], "members": [{"member": "SiF₃–OSiH₃", "note": "Associative. Its zero leaves out the coming together of Cl⁻, H₃O⁺ and HF from a dilute bath, whose free energy is +45 kJ/mol by ωB97M-V at 1 mol/L, from three waters round each.", "ωB97M-V": 39.9, "PBE0-D3(BJ)": 47.9, "r²SCAN-D4": 40.2, "LC-ωPBE-D3(BJ)": 44.6, "CCSD(T)": 44.2}, {"member": "Si(OSiH₃)F₂–OSiH₃", "note": "Associative. Its zero leaves out the coming together of Cl⁻, H₃O⁺ and HF from a dilute bath, whose free energy is +45 kJ/mol by ωB97M-V at 1 mol/L, from three waters round each.", "ωB97M-V": 47.4, "PBE0-D3(BJ)": 54.7, "r²SCAN-D4": 47.9, "LC-ωPBE-D3(BJ)": 53.0, "ωB97M-V in C-PCM": 61.0}, {"member": "Si(OSiH₃)₂F–OSiH₃", "note": "Associative. Its zero leaves out the coming together of Cl⁻, H₃O⁺ and HF from a dilute bath, whose free energy is +45 kJ/mol by ωB97M-V at 1 mol/L, from three waters round each.", "ωB97M-V": 60.0, "PBE0-D3(BJ)": 68.1, "r²SCAN-D4": 61.7, "LC-ωPBE-D3(BJ)": 65.3, "ωB97M-V in C-PCM": 74.6}, {"member": "Si(OSiH₃)₃–OSiH₃", "note": "Associative. Its zero leaves out the coming together of Cl⁻, H₃O⁺ and HF from a dilute bath, whose free energy is +45 kJ/mol by ωB97M-V at 1 mol/L, from three waters round each.", "ωB97M-V": 67.4, "PBE0-D3(BJ)": 77.6, "r²SCAN-D4": 67.7, "LC-ωPBE-D3(BJ)": 73.0, "ωB97M-V in C-PCM": 83.1}]}, {"quantity": "the path's highest free energy above the separate reactants at 25 °C, in kJ/mol", "methods_and_checks": ["Each cluster is a free molecule, whose name gives the bond that breaks after a dash, or as atoms 1 and 2 of its SMILES, and one step's rate isn't a film's etch rate. The functionals' values are def2-TZVPD single points by PySCF 2.15.1, in SMD water unless another continuum is named, on B3LYP-D4's structures, which a learned potential proposed, and with B3LYP-D4's vibrations. Any CCSD(T) is Psi4 1.11's DLPNO, with MP2's correction to the basis limit and ωB97M-V's solvation. The separate reactants are the cluster alone, and the etchant with its waters, each at 1 mol/L but for water, which is pure. Every method's barrier is along the path whose top is the lowest found by ωB97M-V, though it may start from a minimum beside that path, and every method's highest free energy is on that same path, which needn't be the lowest by the other methods. These calculations missed their check against measurements. ωB97M-V's barriers are 13 kJ/mol (17%) off on average for molecules in water, and order 49 of 53 clearly different pairs rightly, but its differences are about as far off as the measured ones are large. Against films' etch rates it's 27 kJ/mol (30%) off for Si, Ge and their compounds, and 44 (54%) too low for metals' oxides. It orders only 24 of 35 clear pairs of films rightly, and wrongly makes nitride faster than silica in dilute HF, and Ge slower than Si in H₂O₂.", "The etchant's parts start together, and the cost of bringing them together from a dilute bath is left out."], "members": [{"member": "SiF₃–OSiH₃", "ωB97M-V": 39.9, "PBE0-D3(BJ)": 47.9, "r²SCAN-D4": 40.2, "LC-ωPBE-D3(BJ)": 44.6, "CCSD(T)": 44.2}, {"member": "Si(OSiH₃)F₂–OSiH₃", "ωB97M-V": 47.4, "PBE0-D3(BJ)": 54.7, "r²SCAN-D4": 47.9, "LC-ωPBE-D3(BJ)": 53.0, "ωB97M-V in C-PCM": 61.0}, {"member": "Si(OSiH₃)₂F–OSiH₃", "ωB97M-V": 60.0, "PBE0-D3(BJ)": 68.1, "r²SCAN-D4": 61.7, "LC-ωPBE-D3(BJ)": 65.3, "ωB97M-V in C-PCM": 74.6}, {"member": "Si(OSiH₃)₃–OSiH₃", "ωB97M-V": 67.4, "PBE0-D3(BJ)": 77.6, "r²SCAN-D4": 67.7, "LC-ωPBE-D3(BJ)": 73.0, "ωB97M-V in C-PCM": 83.1}]}]}